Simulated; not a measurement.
{"formula": "GdSc3(BO3)4", "space_group": "P-1", "property": "magnetic ground state among collinear orders", "method": {"name": "r²SCAN", "program": "dft", "known_error": "On compounds whose moments are Gd's in our tests, it told rightly whether a magnet has a net moment or is an antiferromagnet in 74 of 88, and gave a net moment to 14 of the 68 antiferromagnets. Its competing phases and elements may have used any of our builds. Put on one zero, their energies agreed within 0.13 meV per atom in nine of ten, but about one magnetic run in fifty ended in another state."}, "notes": ["The moments are spins alone, and a site's is that within a sphere whose radius is about 0.4 of its atom's shortest bond.", "The gap in r²SCAN is typically 20 to 30% too narrow, by our tests."], "caution": "Some of these results are doubtful; see the notes after them.", "structure": {"cell": {"a": 4.824, "b": 5.928, "c": 7.684, "alpha": 105.29, "beta": 90.21, "gamma": 90.07}, "sites": [["Gd", "1a", 0, 0, 0], ["Sc", "1b", 0, 0, 0.5], ["Sc", "1e", 0.5, 0.5, 0], ["Sc", "1h", 0.5, 0.5, 0.5], ["B", "2i", 0.0029, 0.4916, 0.7451], ["B", "2i", 0.4966, 0.9959, 0.2608], ["O", "2i", 0.1433, 0.3531, 0.5996], ["O", "2i", 0.1528, 0.6216, 0.8901], ["O", "2i", 0.2127, 0.9959, 0.2674], ["O", "2i", 0.2835, 0.494, 0.2513], ["O", "2i", 0.3502, 0.8531, 0.6067], ["O", "2i", 0.377, 0.152, 0.8857]], "relaxed_in": "r²SCAN", "starting_structure": "a guess, made by putting other elements into another crystal's structure, and relaxing or resizing it with learned potentials"}, "values": {"magnetic_order": "ferromagnetic", "kind_of_order_is_decided_in_this_method": false, "net_moment_μB_per_formula_unit": 7.0, "magnetisation_T": 0.38, "site_moments_μB": {"Gd": 6.86}}, "ground_state": {"method": "r²SCAN", "program": "dft", "energy_above_hull_meV_per_atom": 19}, "notes_on_the_results": {"notes": ["The lowest orders that were compared lie within 1 meV per magnetic atom of each other, so in this method the crystal would order only below about 10 K, if at all, unless other pairs of spins couple more strongly.", "Another structure of this formula, one built by analogy with a form of CeSc₃B₄O₁₂, in space group R32, lies 11 meV per atom below the crystal.", "The magnetic order is undecided, since the lowest states are too close to rank with confidence. One of them has opposed spins and no net moment, and the values are for another.", "This is the lowest state found from eight collinear starts. With the full k-points, and relaxed only where that promised a gain, the best other state, in which the share of Gd–Gd pairs that are opposed is none at 4.82 Å, all at 5.93 Å and all at 7.68 Å, lies within 0.1 meV per Gd of it. The gap depends on the order: in r²SCAN and on the same k-points, another state, with opposed spins and no net moment, has a gap that is 0.07 eV wider."]}}